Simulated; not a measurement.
{"formula": "Y2Rh3Ir3B4", "space_group": "P2/m", "property": "orbital make-up of the electronic states", "method": {"name": "r²SCAN, with Löwdin's projections of the states", "program": "our DFT code", "known_error": "In our tests on 61 crystals, our DFT code and VASP agreed within 0.05 eV on a centre and 1 point on a share nine times in ten, but another choice of orbitals often changes a share by 10 to 60% of itself, and typically moves a centre by 0.1 eV, or by 0.3 for an early metal's d and 0.7 for a metal's p."}, "notes": ["Our DFT code projects the states on free atoms' orbitals, made orthogonal by Löwdin's method, and our own script averages over energy, so counts and shares are approximate.", "A shell's centre is the mean energy of the middle 80% of its filled states, over all its element's atoms, and its marks are the means around their 10% and 90% points. Its count includes its share of the bonds, so a formally empty shell has one too.", "Energies are from the Fermi level, and states are counted down to −12 eV, or −17 for Y 4d and B 2p. A shell may have gaps between its marks, so its centre is a mean and needn't be a level. Weight in a distant band can pull a mark far out, and the centre too.", "Densities of states are of both spins, and are converged to about 5%, except beside narrow peaks and in dips. Those at the Fermi level are averaged over about 0.1 eV, so beside a steep edge they take in its tail.", "The rest of the states lies in shells that aren't named, such as most elements' outer s, or in no orbital, as between the atoms. Most metals' empty p shells aren't projected on, so their neighbours' counts and shares take in part of that weight.", "The d shell of Y is wide enough to take in part of the neighbours' states, so its weight in the filled states and at the Fermi level can be too high.", "These states are calculated without spin–orbit coupling, which would split Ir 5d."], "structure": {"cell": {"a": 5.406, "b": 3.126, "c": 9.391, "beta": 90.09}, "sites": [["Y", "2m", 0.2494, 0, 0.2501], ["Rh", "1b", 0, 0.5, 0], ["Rh", "1e", 0.5, 0.5, 0], ["Rh", "1f", 0, 0.5, 0.5], ["Ir", "1h", 0.5, 0.5, 0.5], ["Ir", "2n", 0.2494, 0.5, 0.7506], ["B", "2m", 0.2505, 0, 0.5837], ["B", "2m", 0.2499, 0, 0.9158]], "relaxed_in": "r²SCAN", "starting_structure": "a guess, made by putting other elements into another crystal's structure, and relaxing or resizing it with learned potentials"}, "values": {"filled_shells": {"Y 4d": {"electrons_per_atom": 2.0, "centre_eV": -3.09, "lower_mark_eV": -7.1, "upper_mark_eV": -0.6}, "Rh 4d": {"electrons_per_atom": 8.2, "centre_eV": -3.3, "lower_mark_eV": -6.2, "upper_mark_eV": -1.2}, "Ir 5d": {"electrons_per_atom": 7.8, "centre_eV": -3.72, "lower_mark_eV": -6.9, "upper_mark_eV": -1.3}, "B 2p": {"electrons_per_atom": 2.5, "centre_eV": -4.68, "lower_mark_eV": -7.2, "upper_mark_eV": -1.4}}, "states_at_the_fermi_level_per_eV_per_atom": 0.34, "mean_states_per_eV_per_atom_in_ranges_from_the_fermi_level": {"−1.5 to 0 eV": 0.49, "−0.3 to 0 eV": 0.33, "0 to 0.3 eV": 0.3, "0 to 1.5 eV": 0.35}, "shares_at_the_fermi_level_percent": {"Ir 5d": 29, "Rh 4d": 28, "B 2p": 17, "Y 4d": 13, "the rest": 13}, "states_at_the_fermi_level_per_eV_per_atom_of_its_element": {"Y 4d": 0.27, "Rh 4d": 0.38, "Ir 5d": 0.39, "B 2p": 0.17}}, "ground_state": {"method": "r²SCAN", "program": "our DFT code", "energy_above_hull_meV_per_atom": 22, "magnetic_order": "none"}, "notes_on_the_results": {"notes": ["Within 1.5 eV of the Fermi level the density of states, per eV and atom and averaged over about 0.1 eV, is highest (0.93) at the lower end of that range. Within 1.5 eV of the Fermi level it is lowest (0.28) at +0.40 eV."]}, "run_times": {"this_property": ["Our DFT code, r²SCAN single point with density of states (12 atoms, 308 k-points, 1,764-point k-mesh for the density of states): 28 s on 16 vCPUs (AMD EPYC)."]}}